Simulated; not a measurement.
{"series": "Ir clusters on a free monolayer of MoS₂, with one top S in 16 missing", "what_changes": "the number of atoms", "about": "These values are gathered from the members' own records, and the series may have further members that aren't given here. A pair of members is compared in the methods that have both. The methods disagree on it if two put it in opposite orders, each by more than any stated margin, and it's otherwise too close to tell if one is within that margin. Signs are counted likewise. A percentage is null where the mean size is within the margin. Agreement between methods doesn't show that they're right.", "quantities": [{"quantity": "binding of the last atom, against a lone adatom, in eV", "methods_and_checks": ["Slab DFT in our DFT code, on the lowest flat and heaped clusters that a search with learned potentials and DFT found. Each semilocal method relaxed those, and any hybrid's or VASP's values are single points. A positive binding is a gain. One that breaks or much stretches a bond of the slab counts as reacted, and is used only where no other was found, or where most clusters react. A cluster is heaped if an atom sits on top of others, or stands over 1.2 Å above one and clearly further from the slab, so an upright one counts. Any other is called flat, and can be tilted, puckered or even three-dimensional. Either may be a saddle. This method missed our own marks against measurements. In r²SCAN+rVV10, dimers' binding on metals had a median error of 47% (0.09 eV; always guessing the measured median gives 34%), too strong in 6 of 14, with the right sign in 10 of 11 changes over 0.1 eV. Lone atoms' binding, nearly all on metals, had a median error of 26% (0.53 eV; always guessing the measured median gives 15%), too strong in 21 of 26, with the right sign in 48 of 62 changes over 0.1 eV. Whether the flat cluster of six is the lower gave the observed wetting in 50 of 59 pairs, and wrongly said 'wets' in 9 and 'does not wet' in 0, while guessing that metals alone are wetted gets 50. No nitride, silica or passivated face was among these. The search can miss a form's lowest cluster, and the slab, its mesh or a sheet's cell can be too small. A search of twice the effort from another seed, on 25 random pairs whose surface mostly stays intact, ended over 0.1 eV lower for 8 of 129 structures and as much higher for 1 (by at most 1.2 eV, or 11% of that one's binding against free atoms). It found 6 forms that the first hadn't, and missed 3. With a denser mesh (and a metal one layer thicker) or a wider sheet, the binding per atom of 12 clusters of four against free atoms moved by at most 0.09 eV (2%). Heaped less flat moved by at most 0.11 eV (10% of its mean size), but for one case whose new search missed the lowest heap, by 2.0 eV."], "members": [{"member": "2 atoms", "note": "The lone adatom sits in the cell's one vacancy, so a binding against lone adatoms or smaller clusters sets one cluster on one vacancy against parts that each have their own. It's far weaker than the binding of an atom that arrives over the perfect sheet, and a negative value doesn't mean that the atoms repel. Its own record lists doubts.", "r²SCAN+rVV10": -0.83, "PBEsol": -0.38, "rev-vdW-DF2": -0.64, "HSE06+D3(BJ)": -1.23}, {"member": "3 atoms", "note": "The lone adatom sits in the cell's one vacancy, so a binding against lone adatoms or smaller clusters sets one cluster on one vacancy against parts that each have their own. It's far weaker than the binding of an atom that arrives over the perfect sheet, and a negative value doesn't mean that the atoms repel. Its own record lists doubts.", "r²SCAN+rVV10": 0.47, "PBEsol": 0.64, "rev-vdW-DF2": 0.37}, {"member": "4 atoms", "note": "The lone adatom sits in the cell's one vacancy, so a binding against lone adatoms or smaller clusters sets one cluster on one vacancy against parts that each have their own. It's far weaker than the binding of an atom that arrives over the perfect sheet, and a negative value doesn't mean that the atoms repel. Its own record lists doubts.", "r²SCAN+rVV10": 0.44, "PBEsol": 0.54, "rev-vdW-DF2": 0.61}, {"member": "5 atoms", "note": "The lone adatom sits in the cell's one vacancy, so a binding against lone adatoms or smaller clusters sets one cluster on one vacancy against parts that each have their own. It's far weaker than the binding of an atom that arrives over the perfect sheet, and a negative value doesn't mean that the atoms repel. Its own record lists doubts.", "r²SCAN+rVV10": -0.81, "PBEsol": -0.88, "rev-vdW-DF2": -0.79}, {"member": "6 atoms", "note": "The lone adatom sits in the cell's one vacancy, so a binding against lone adatoms or smaller clusters sets one cluster on one vacancy against parts that each have their own. It's far weaker than the binding of an atom that arrives over the perfect sheet, and a negative value doesn't mean that the atoms repel. Its flat form's atoms differ in height by 1.1 Å, so that form isn't a level layer. Its own record lists doubts.", "r²SCAN+rVV10": -0.52, "PBEsol": -0.05, "rev-vdW-DF2": -0.33}], "agreement": {"margin": 0.05, "all methods": {"on_each_member's_sign": {"agree": 4, "disagree": 0, "too_close_to_tell": 1}, "on_each_pair's_order": {"agree": 8, "disagree": 1, "too_close_to_tell": 1}}, "PBEsol against r²SCAN+rVV10": {"on_each_member's_sign": {"agree": 4, "disagree": 0, "too_close_to_tell": 1}, "on_each_pair's_order": {"agree": 8, "disagree": 0, "too_close_to_tell": 2}, "mean_difference": 0.224, "mean_absolute_difference_as_percent_of_the_mean_size": 41.0, "mean_absolute_difference_in_changes_between_members_as_percent_of_their_mean_size": 37.1}, "rev-vdW-DF2 against r²SCAN+rVV10": {"on_each_member's_sign": {"agree": 5, "disagree": 0}, "on_each_pair's_order": {"agree": 8, "disagree": 0, "too_close_to_tell": 2}, "mean_difference": 0.094, "mean_absolute_difference_as_percent_of_the_mean_size": 21.8, "mean_absolute_difference_in_changes_between_members_as_percent_of_their_mean_size": 19.5}}}, {"quantity": "energy per atom over the bulk metal, in eV", "methods_and_checks": ["Slab DFT in our DFT code, on the lowest flat and heaped clusters that a search with learned potentials and DFT found. Each semilocal method relaxed those, and any hybrid's or VASP's values are single points. A positive binding is a gain. One that breaks or much stretches a bond of the slab counts as reacted, and is used only where no other was found, or where most clusters react. A cluster is heaped if an atom sits on top of others, or stands over 1.2 Å above one and clearly further from the slab, so an upright one counts. Any other is called flat, and can be tilted, puckered or even three-dimensional. Either may be a saddle. This method missed our own marks against measurements. In r²SCAN+rVV10, dimers' binding on metals had a median error of 47% (0.09 eV; always guessing the measured median gives 34%), too strong in 6 of 14, with the right sign in 10 of 11 changes over 0.1 eV. Lone atoms' binding, nearly all on metals, had a median error of 26% (0.53 eV; always guessing the measured median gives 15%), too strong in 21 of 26, with the right sign in 48 of 62 changes over 0.1 eV. Whether the flat cluster of six is the lower gave the observed wetting in 50 of 59 pairs, and wrongly said 'wets' in 9 and 'does not wet' in 0, while guessing that metals alone are wetted gets 50. No nitride, silica or passivated face was among these. The search can miss a form's lowest cluster, and the slab, its mesh or a sheet's cell can be too small. A search of twice the effort from another seed, on 25 random pairs whose surface mostly stays intact, ended over 0.1 eV lower for 8 of 129 structures and as much higher for 1 (by at most 1.2 eV, or 11% of that one's binding against free atoms). It found 6 forms that the first hadn't, and missed 3. With a denser mesh (and a metal one layer thicker) or a wider sheet, the binding per atom of 12 clusters of four against free atoms moved by at most 0.09 eV (2%). Heaped less flat moved by at most 0.11 eV (10% of its mean size), but for one case whose new search missed the lowest heap, by 2.0 eV."], "members": [{"member": "2 atoms", "note": "Its own record lists doubts.", "r²SCAN+rVV10": 2.54, "PBEsol": 2.4, "rev-vdW-DF2": 2.39}, {"member": "3 atoms", "note": "Its own record lists doubts.", "r²SCAN+rVV10": 2.25, "PBEsol": 2.13, "rev-vdW-DF2": 2.16}, {"member": "4 atoms", "note": "Its own record lists doubts.", "r²SCAN+rVV10": 2.11, "PBEsol": 2.01, "rev-vdW-DF2": 1.99}, {"member": "5 atoms", "note": "Its own record lists doubts.", "r²SCAN+rVV10": 2.28, "PBEsol": 2.23, "rev-vdW-DF2": 2.16}, {"member": "6 atoms", "note": "Its flat form's atoms differ in height by 1.1 Å, so that form isn't a level layer. Its own record lists doubts.", "r²SCAN+rVV10": 2.34, "PBEsol": 2.24, "rev-vdW-DF2": 2.2}], "agreement": {"margin": 0.04, "all methods": {"on_each_member's_sign": {"agree": 5, "disagree": 0}, "on_each_pair's_order": {"agree": 7, "disagree": 0, "too_close_to_tell": 3}}, "PBEsol against r²SCAN+rVV10": {"on_each_member's_sign": {"agree": 5, "disagree": 0}, "on_each_pair's_order": {"agree": 8, "disagree": 0, "too_close_to_tell": 2}, "mean_difference": -0.102, "mean_absolute_difference_as_percent_of_the_mean_size": 4.4, "mean_absolute_difference_in_changes_between_members_as_percent_of_their_mean_size": 21.1}, "rev-vdW-DF2 against r²SCAN+rVV10": {"on_each_member's_sign": {"agree": 5, "disagree": 0}, "on_each_pair's_order": {"agree": 7, "disagree": 0, "too_close_to_tell": 3}, "mean_difference": -0.124, "mean_absolute_difference_as_percent_of_the_mean_size": 5.4, "mean_absolute_difference_in_changes_between_members_as_percent_of_their_mean_size": 14.7}}}, {"quantity": "heaped less flat, for the whole cluster (positive if flat is lower), in eV", "methods_and_checks": ["Slab DFT in our DFT code, on the lowest flat and heaped clusters that a search with learned potentials and DFT found. Each semilocal method relaxed those, and any hybrid's or VASP's values are single points. A positive binding is a gain. One that breaks or much stretches a bond of the slab counts as reacted, and is used only where no other was found, or where most clusters react. A cluster is heaped if an atom sits on top of others, or stands over 1.2 Å above one and clearly further from the slab, so an upright one counts. Any other is called flat, and can be tilted, puckered or even three-dimensional. Either may be a saddle. This method missed our own marks against measurements. In r²SCAN+rVV10, dimers' binding on metals had a median error of 47% (0.09 eV; always guessing the measured median gives 34%), too strong in 6 of 14, with the right sign in 10 of 11 changes over 0.1 eV. Lone atoms' binding, nearly all on metals, had a median error of 26% (0.53 eV; always guessing the measured median gives 15%), too strong in 21 of 26, with the right sign in 48 of 62 changes over 0.1 eV. Whether the flat cluster of six is the lower gave the observed wetting in 50 of 59 pairs, and wrongly said 'wets' in 9 and 'does not wet' in 0, while guessing that metals alone are wetted gets 50. No nitride, silica or passivated face was among these. The search can miss a form's lowest cluster, and the slab, its mesh or a sheet's cell can be too small. A search of twice the effort from another seed, on 25 random pairs whose surface mostly stays intact, ended over 0.1 eV lower for 8 of 129 structures and as much higher for 1 (by at most 1.2 eV, or 11% of that one's binding against free atoms). It found 6 forms that the first hadn't, and missed 3. With a denser mesh (and a metal one layer thicker) or a wider sheet, the binding per atom of 12 clusters of four against free atoms moved by at most 0.09 eV (2%). Heaped less flat moved by at most 0.11 eV (10% of its mean size), but for one case whose new search missed the lowest heap, by 2.0 eV."], "members": [{"member": "3 atoms", "note": "Its own record lists doubts.", "r²SCAN+rVV10": 1.28, "PBEsol": 1.47, "rev-vdW-DF2": 1.03}, {"member": "4 atoms", "note": "Its own record lists doubts.", "r²SCAN+rVV10": -1.66, "PBEsol": -1.35, "rev-vdW-DF2": -1.69, "HSE06+D3(BJ)": -1.31}, {"member": "5 atoms", "note": "Its own record lists doubts.", "r²SCAN+rVV10": -1.87, "PBEsol": -1.2, "rev-vdW-DF2": -1.84}, {"member": "6 atoms", "note": "Its flat form's atoms differ in height by 1.1 Å, so that form isn't a level layer. Its own record lists doubts.", "r²SCAN+rVV10": -1.13, "PBEsol": -1.47, "rev-vdW-DF2": -1.37, "HSE06+D3(BJ)": -1.11}], "agreement": {"margin": 0.05, "all methods": {"on_each_member's_sign": {"agree": 4, "disagree": 0}, "on_each_pair's_order": {"agree": 3, "disagree": 3}}, "PBEsol against r²SCAN+rVV10": {"on_each_member's_sign": {"agree": 4, "disagree": 0}, "on_each_pair's_order": {"agree": 3, "disagree": 3}, "mean_difference": 0.207, "mean_absolute_difference_as_percent_of_the_mean_size": 25.4, "mean_absolute_difference_in_changes_between_members_as_percent_of_their_mean_size": 31.6}, "rev-vdW-DF2 against r²SCAN+rVV10": {"on_each_member's_sign": {"agree": 4, "disagree": 0}, "on_each_pair's_order": {"agree": 6, "disagree": 0}, "mean_difference": -0.123, "mean_absolute_difference_as_percent_of_the_mean_size": 9.3, "mean_absolute_difference_in_changes_between_members_as_percent_of_their_mean_size": 10.5}, "HSE06+D3(BJ) against r²SCAN+rVV10": {"on_each_member's_sign": {"agree": 2, "disagree": 0}, "on_each_pair's_order": {"agree": 1, "disagree": 0}, "mean_difference": 0.185, "mean_absolute_difference_as_percent_of_the_mean_size": 13.3, "mean_absolute_difference_in_changes_between_members_as_percent_of_their_mean_size": 62.3}}}]}